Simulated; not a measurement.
{"series": "Pairs of Zn on a site of Al with a defect between the sites in α-Al2O3, at the charge 0", "what_changes": "the partner", "about": "These values are gathered from the members' own records, and the series may have further members that aren't given here. A pair of members is compared in the methods that have both. The methods disagree on it if two put it in opposite orders, each by more than any stated margin, and it's otherwise too close to tell if one is within that margin. Signs are counted likewise. A percentage is null where the mean size is within the margin. Agreement between methods doesn't show that they're right.", "quantities": [{"quantity": "the relaxation volume, in Å³", "methods_and_checks": ["Plane-wave PAW DFT, from supercells' stresses, with each method on its own lattice. Against measurements, and as a share of their mean size, HSE06 missed the volumes of 12 dopants in Si, Ge, GaAs and diamond by 20% on average, the pressure shifts of 16 levels in Si, Ge, GaAs and InP by 19%, and the traceless dipoles of 6 defects in Si and diamond by 26%, with every clear sign right. Most of those levels' shifts are largely the band's own. No other host was checked, and so no oxide or nitride."], "members": [{"member": "an interstitial Cu", "HSE06": 16.0, "DD-r²SCAN": 15.3, "r²SCAN": 16.2}, {"member": "an interstitial H", "HSE06": 7.4, "DD-r²SCAN": 7.1, "r²SCAN": 7.3, "HSEsol": 6.9}], "agreement": {"margin": 0.7, "all methods": {"on_each_member's_sign": {"agree": 2, "disagree": 0}, "on_each_pair's_order": {"agree": 1, "disagree": 0}}, "DD-r²SCAN against HSE06": {"on_each_member's_sign": {"agree": 2, "disagree": 0}, "on_each_pair's_order": {"agree": 1, "disagree": 0}, "mean_difference": -0.5, "mean_absolute_difference_as_percent_of_the_mean_size": 4.3, "mean_absolute_difference_in_changes_between_members_as_percent_of_their_mean_size": 4.7}, "r²SCAN against HSE06": {"on_each_member's_sign": {"agree": 2, "disagree": 0}, "on_each_pair's_order": {"agree": 1, "disagree": 0}, "mean_difference": 0.05, "mean_absolute_difference_as_percent_of_the_mean_size": 1.3, "mean_absolute_difference_in_changes_between_members_as_percent_of_their_mean_size": 3.5}}}]}